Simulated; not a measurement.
{"series": "Paramagnetic pairs with Mg on a site of Al in wurtzite AlN, at the charge +1", "what_changes": "its partner (a small v is a vacancy)", "about": "These values are gathered from the members' own records, and the series may have further members that aren't given here. A pair of members is compared in the methods that have both. The methods disagree on it if two put it in opposite orders, each by more than any stated margin, and it's otherwise too close to tell if one is within that margin. Signs are counted likewise. A percentage is null where the mean size is within the margin. Agreement between methods doesn't show that they're right.", "quantities": [{"quantity": "the principal hyperfine coupling of ²⁷Al, for the shell and along the axis where it's largest in HSE06, in MHz", "methods_and_checks": ["These are calculated by DFT in VASP, in HSE06, a dielectric-dependent PBE0, r²SCAN and PBEsol, all at HSE06's static structure, with no spin–orbit coupling. Even in the hybrids, a small isotropic part can be off by tens of per cent or more for that reason, as each record's tests on radicals show. Each cell has one k-point. For the same spin density a coupling goes as 1/S. Against measured couplings, HSE06's median error in size was 7% for nuclei other than transition-metal guests' own, which passed our check, and 39% for those, which missed it: d³ and d⁵ ions were too small, and the d⁷ and d⁸ ions of Co, Ni and Cu too large."], "members": [{"member": "B_Al, S = 1", "HSE06": -14.9, "DD-PBE0": -14.8, "r²SCAN": -15.4, "PBEsol": -13.1}, {"member": "C_N, S = 1/2", "note": "never the lowest charge", "HSE06": 46.1, "DD-PBE0": 46.5, "r²SCAN": 48.7, "PBEsol": 49.3}, {"member": "Ca_Al, S = 3/2", "note": "another state is close", "HSE06": -9.72, "DD-PBE0": -9.66, "r²SCAN": -8.94, "PBEsol": -6.13}, {"member": "Ge_Al, S = 1/2", "HSE06": -28.6, "DD-PBE0": -28.3, "r²SCAN": -23.9, "PBEsol": -15.7}, {"member": "H_i, S = 1/2", "HSE06": -30.0, "DD-PBE0": -29.7, "r²SCAN": -23.8, "PBEsol": -15.1}, {"member": "Hf_Al, S = 1/2", "HSE06": -28.6, "DD-PBE0": -28.4, "r²SCAN": -24.4, "PBEsol": -16.4}, {"member": "Mg_Al, S = 3/2", "note": "In PBEsol this coupling differs between the one k-point and a mesh by 11% of the larger.", "HSE06": -11.4, "DD-PBE0": -11.4, "r²SCAN": -9.58, "PBEsol": -6.22}, {"member": "O_N, S = 1/2", "note": "In PBEsol this coupling differs between the one k-point and a mesh by 11% of the larger.", "HSE06": -28.5, "DD-PBE0": -28.3, "r²SCAN": -22.4, "PBEsol": -14.0}, {"member": "S_N, S = 1/2", "HSE06": -28.7, "DD-PBE0": -28.5, "r²SCAN": -26.8, "PBEsol": -18.3}, {"member": "Si_Al, S = 1/2", "HSE06": -29.6, "DD-PBE0": -29.3, "r²SCAN": -25.0, "PBEsol": -16.5}, {"member": "Ti_Al, S = 1/2", "HSE06": -28.8, "DD-PBE0": -28.6, "r²SCAN": -24.5, "PBEsol": -16.1}, {"member": "Y_Al, S = 1", "HSE06": -15.4, "DD-PBE0": -15.3, "r²SCAN": -13.5, "PBEsol": -9.31}, {"member": "Zn_Al, S = 3/2", "note": "another state is close", "HSE06": -9.03, "DD-PBE0": -8.96, "r²SCAN": -7.79, "PBEsol": -5.12}, {"member": "Zr_Al, S = 1/2", "note": "a small coupling of Zr is rough", "HSE06": -28.2, "DD-PBE0": -27.9, "r²SCAN": -24.0, "PBEsol": -16.2}, {"member": "v_N, S = 1/2", "HSE06": 86.7, "DD-PBE0": 85.8, "r²SCAN": 100.0, "PBEsol": 97.3}], "agreement": {"margin": 1.0, "all methods": {"on_each_member's_sign": {"agree": 15, "disagree": 0}, "on_each_pair's_order": {"agree": 74, "disagree": 3, "too_close_to_tell": 28}}, "DD-PBE0 against HSE06": {"on_each_member's_sign": {"agree": 15, "disagree": 0}, "on_each_pair's_order": {"agree": 82, "disagree": 0, "too_close_to_tell": 23}, "mean_difference": 0.122, "mean_absolute_difference_as_percent_of_the_mean_size": 0.9, "mean_absolute_difference_in_changes_between_members_as_percent_of_their_mean_size": 0.9}, "r²SCAN against HSE06": {"on_each_member's_sign": {"agree": 15, "disagree": 0}, "on_each_pair's_order": {"agree": 76, "disagree": 1, "too_close_to_tell": 28}, "mean_difference": 3.82, "mean_absolute_difference_as_percent_of_the_mean_size": 13.8, "mean_absolute_difference_in_changes_between_members_as_percent_of_their_mean_size": 11.7}, "PBEsol against HSE06": {"on_each_member's_sign": {"agree": 15, "disagree": 0}, "on_each_pair's_order": {"agree": 75, "disagree": 3, "too_close_to_tell": 27}, "mean_difference": 9.14, "mean_absolute_difference_as_percent_of_the_mean_size": 32.3, "mean_absolute_difference_in_changes_between_members_as_percent_of_their_mean_size": 18.2}}}, {"quantity": "the principal hyperfine coupling of ¹⁴N, for the shell and along the axis where it's largest in HSE06, in MHz", "methods_and_checks": ["These are calculated by DFT in VASP, in HSE06, a dielectric-dependent PBE0, r²SCAN and PBEsol, all at HSE06's static structure, with no spin–orbit coupling. Even in the hybrids, a small isotropic part can be off by tens of per cent or more for that reason, as each record's tests on radicals show. Each cell has one k-point. For the same spin density a coupling goes as 1/S. Against measured couplings, HSE06's median error in size was 7% for nuclei other than transition-metal guests' own, which passed our check, and 39% for those, which missed it: d³ and d⁵ ions were too small, and the d⁷ and d⁸ ions of Co, Ni and Cu too large."], "members": [{"member": "B_Al, S = 1", "HSE06": 49.6, "DD-PBE0": 49.3, "r²SCAN": 60.4, "PBEsol": 40.7}, {"member": "C_N, S = 1/2", "note": "never the lowest charge", "HSE06": 12.2, "DD-PBE0": 12.1, "r²SCAN": 16.8, "PBEsol": 11.3}, {"member": "Ca_Al, S = 3/2", "note": "another state is close", "HSE06": 31.2, "DD-PBE0": 30.9, "r²SCAN": 35.5, "PBEsol": 20.2}, {"member": "Ge_Al, S = 1/2", "HSE06": 78.5, "DD-PBE0": 77.5, "r²SCAN": 80.7}, {"member": "H_i, S = 1/2", "note": "In PBEsol this coupling differs between the one k-point and a mesh by 11% of the larger.", "HSE06": 75.3, "DD-PBE0": 74.3, "r²SCAN": 73.7, "PBEsol": 39.8}, {"member": "Hf_Al, S = 1/2", "HSE06": 79.1, "DD-PBE0": 78.2, "r²SCAN": 82.7, "PBEsol": 45.2}, {"member": "Mg_Al, S = 3/2", "HSE06": 25.9, "DD-PBE0": 25.6, "r²SCAN": 28.2, "PBEsol": 14.6}, {"member": "O_N, S = 1/2", "note": "In PBEsol this coupling differs between the one k-point and a mesh by 12% of the larger.", "HSE06": 74.6, "DD-PBE0": 73.7, "r²SCAN": 71.8, "PBEsol": 38.9}, {"member": "S_N, S = 1/2", "HSE06": 84.1, "DD-PBE0": 83.3, "r²SCAN": 94.5, "PBEsol": 52.8}, {"member": "Si_Al, S = 1/2", "HSE06": 78.9, "DD-PBE0": 78.1, "r²SCAN": 82.3, "PBEsol": 45.1}, {"member": "Ti_Al, S = 1/2", "HSE06": 78.6, "DD-PBE0": 77.8, "r²SCAN": 82.1, "PBEsol": 44.5}, {"member": "Y_Al, S = 1", "HSE06": 45.9, "DD-PBE0": 45.4, "r²SCAN": 51.0, "PBEsol": 30.6}, {"member": "Zn_Al, S = 3/2", "note": "another state is close. In PBEsol this coupling differs between the one k-point and a mesh by 14% of the larger.", "HSE06": 25.9, "DD-PBE0": 25.6, "r²SCAN": 27.1, "PBEsol": 13.5}, {"member": "Zr_Al, S = 1/2", "note": "a small coupling of Zr is rough", "HSE06": 79.2, "DD-PBE0": 78.2, "r²SCAN": 83.3, "PBEsol": 45.8}, {"member": "v_N, S = 1/2", "note": "In PBEsol this coupling differs between the one k-point and a mesh by 11% of the larger.", "HSE06": 9.2, "DD-PBE0": 9.16, "r²SCAN": 10.4, "PBEsol": 8.31}]}]}